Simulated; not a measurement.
{"series": "Re clusters on bare monoclinic HfO₂(-111)", "what_changes": "the number of atoms", "about": "These values are gathered from the members' own records, and the series may have further members that aren't given here. A pair of members is compared in the methods that have both. The methods disagree on it if two put it in opposite orders, each by more than any stated margin, and it's otherwise too close to tell if one is within that margin. Signs are counted likewise. A percentage is null where the mean size is within the margin. Agreement between methods doesn't show that they're right.", "quantities": [{"quantity": "heaped less flat, for the whole cluster (positive if flat is lower), in eV", "methods_and_checks": ["Slab DFT in our DFT code, on the lowest flat and heaped clusters that a search with learned potentials and DFT found. Each semilocal method relaxed those, and any hybrid's or VASP's values are single points. A positive binding is a gain. One that breaks or much stretches a bond of the slab counts as reacted, and is used only where no other was found, or where most clusters react. A cluster is heaped if an atom sits on top of others, or stands over 1.2 Å above one and clearly further from the slab, so an upright one counts. Any other is called flat, and can be tilted, puckered or even three-dimensional. Either may be a saddle. This method missed our own marks against measurements. In r²SCAN+rVV10, dimers' binding on metals had a median error of 47% (0.09 eV; always guessing the measured median gives 34%), too strong in 6 of 14, with the right sign in 10 of 11 changes over 0.1 eV. Lone atoms' binding, nearly all on metals, had a median error of 26% (0.53 eV; always guessing the measured median gives 15%), too strong in 21 of 26, with the right sign in 48 of 62 changes over 0.1 eV. Whether the flat cluster of six is the lower gave the observed wetting in 50 of 59 pairs, and wrongly said 'wets' in 9 and 'does not wet' in 0, while guessing that metals alone are wetted gets 50. No nitride, silica or passivated face was among these. The search can miss a form's lowest cluster, and the slab, its mesh or a sheet's cell can be too small. A search of twice the effort from another seed, on 25 random pairs whose surface mostly stays intact, ended over 0.1 eV lower for 8 of 129 structures and as much higher for 1 (by at most 1.2 eV, or 11% of that one's binding against free atoms). It found 6 forms that the first hadn't, and missed 3. With a denser mesh (and a metal one layer thicker) or a wider sheet, the binding per atom of 12 clusters of four against free atoms moved by at most 0.09 eV (2%). Heaped less flat moved by at most 0.11 eV (10% of its mean size), but for one case whose new search missed the lowest heap, by 2.0 eV."], "members": [{"member": "2 atoms", "note": "A reacted structure lies 0.6 eV lower in r²SCAN+rVV10. Its own record lists doubts.", "r²SCAN+rVV10": 0.96, "PBEsol": 0.94, "rev-vdW-DF2": 0.8, "HSE06+D3(BJ)": 0.76}, {"member": "3 atoms", "note": "Its flat form's atoms differ in height by 0.8 Å, so that form isn't a level layer. Its own record lists doubts.", "r²SCAN+rVV10": 0.21, "PBEsol": 0.28, "rev-vdW-DF2": 0.26}, {"member": "4 atoms", "note": "A reacted structure lies 0.4 eV lower in r²SCAN+rVV10. Its own record lists doubts.", "r²SCAN+rVV10": 0.63, "PBEsol": 0.41, "rev-vdW-DF2": 0.37, "HSE06+D3(BJ)": 0.82}, {"member": "5 atoms", "note": "Its flat form's atoms differ in height by 0.9 Å, so that form isn't a level layer. Its own record lists doubts.", "r²SCAN+rVV10": -1.73, "PBEsol": -2.03, "rev-vdW-DF2": -1.85}, {"member": "6 atoms", "note": "Its flat form's atoms differ in height by 1.0 Å, so that form isn't a level layer. Its own record lists doubts.", "r²SCAN+rVV10": -1.77, "rev-vdW-DF2": -1.96, "HSE06+D3(BJ)": -1.47}], "agreement": {"margin": 0.05, "all methods": {"on_each_member's_sign": {"agree": 5, "disagree": 0}, "on_each_pair's_order": {"agree": 8, "disagree": 1, "too_close_to_tell": 1}}, "rev-vdW-DF2 against r²SCAN+rVV10": {"on_each_member's_sign": {"agree": 5, "disagree": 0}, "on_each_pair's_order": {"agree": 9, "disagree": 0, "too_close_to_tell": 1}, "mean_difference": -0.136, "mean_absolute_difference_as_percent_of_the_mean_size": 14.7, "mean_absolute_difference_in_changes_between_members_as_percent_of_their_mean_size": 8.8}, "PBEsol against r²SCAN+rVV10": {"on_each_member's_sign": {"agree": 4, "disagree": 0}, "on_each_pair's_order": {"agree": 6, "disagree": 0}, "mean_difference": -0.117, "mean_absolute_difference_as_percent_of_the_mean_size": 17.3, "mean_absolute_difference_in_changes_between_members_as_percent_of_their_mean_size": 15.4}, "HSE06+D3(BJ) against r²SCAN+rVV10": {"on_each_member's_sign": {"agree": 3, "disagree": 0}, "on_each_pair's_order": {"agree": 2, "disagree": 1}, "mean_difference": 0.0967, "mean_absolute_difference_as_percent_of_the_mean_size": 20.5, "mean_absolute_difference_in_changes_between_members_as_percent_of_their_mean_size": 18.3}}}, {"quantity": "binding of the last atom, against a lone adatom, in eV", "methods_and_checks": ["Slab DFT in our DFT code, on the lowest flat and heaped clusters that a search with learned potentials and DFT found. Each semilocal method relaxed those, and any hybrid's or VASP's values are single points. A positive binding is a gain. One that breaks or much stretches a bond of the slab counts as reacted, and is used only where no other was found, or where most clusters react. A cluster is heaped if an atom sits on top of others, or stands over 1.2 Å above one and clearly further from the slab, so an upright one counts. Any other is called flat, and can be tilted, puckered or even three-dimensional. Either may be a saddle. This method missed our own marks against measurements. In r²SCAN+rVV10, dimers' binding on metals had a median error of 47% (0.09 eV; always guessing the measured median gives 34%), too strong in 6 of 14, with the right sign in 10 of 11 changes over 0.1 eV. Lone atoms' binding, nearly all on metals, had a median error of 26% (0.53 eV; always guessing the measured median gives 15%), too strong in 21 of 26, with the right sign in 48 of 62 changes over 0.1 eV. Whether the flat cluster of six is the lower gave the observed wetting in 50 of 59 pairs, and wrongly said 'wets' in 9 and 'does not wet' in 0, while guessing that metals alone are wetted gets 50. No nitride, silica or passivated face was among these. The search can miss a form's lowest cluster, and the slab, its mesh or a sheet's cell can be too small. A search of twice the effort from another seed, on 25 random pairs whose surface mostly stays intact, ended over 0.1 eV lower for 8 of 129 structures and as much higher for 1 (by at most 1.2 eV, or 11% of that one's binding against free atoms). It found 6 forms that the first hadn't, and missed 3. With a denser mesh (and a metal one layer thicker) or a wider sheet, the binding per atom of 12 clusters of four against free atoms moved by at most 0.09 eV (2%). Heaped less flat moved by at most 0.11 eV (10% of its mean size), but for one case whose new search missed the lowest heap, by 2.0 eV."], "members": [{"member": "2 atoms", "note": "A reacted structure lies 0.6 eV lower in r²SCAN+rVV10. Its own record lists doubts.", "r²SCAN+rVV10": 3.16, "PBEsol": 3.19, "rev-vdW-DF2": 3.23, "HSE06+D3(BJ)": 2.91}, {"member": "3 atoms", "note": "Its flat form's atoms differ in height by 0.8 Å, so that form isn't a level layer. Its own record lists doubts.", "r²SCAN+rVV10": 3.8, "PBEsol": 4.02, "rev-vdW-DF2": 4.01}, {"member": "4 atoms", "note": "A reacted structure lies 0.4 eV lower in r²SCAN+rVV10. Its own record lists doubts.", "r²SCAN+rVV10": 3.97, "PBEsol": 4.16, "rev-vdW-DF2": 4.07}, {"member": "5 atoms", "note": "Its flat form's atoms differ in height by 0.9 Å, so that form isn't a level layer. Its own record lists doubts.", "r²SCAN+rVV10": 4.25, "PBEsol": 4.7, "rev-vdW-DF2": 4.5}, {"member": "6 atoms", "note": "Its flat form's atoms differ in height by 1.0 Å, so that form isn't a level layer. Its own record lists doubts.", "r²SCAN+rVV10": 3.61, "PBEsol": 3.72, "rev-vdW-DF2": 3.66}], "agreement": {"margin": 0.05, "all methods": {"on_each_member's_sign": {"agree": 5, "disagree": 0}, "on_each_pair's_order": {"agree": 10, "disagree": 0}}, "PBEsol against r²SCAN+rVV10": {"on_each_member's_sign": {"agree": 5, "disagree": 0}, "on_each_pair's_order": {"agree": 10, "disagree": 0}, "mean_difference": 0.2, "mean_absolute_difference_as_percent_of_the_mean_size": 5.3, "mean_absolute_difference_in_changes_between_members_as_percent_of_their_mean_size": 37.4}, "rev-vdW-DF2 against r²SCAN+rVV10": {"on_each_member's_sign": {"agree": 5, "disagree": 0}, "on_each_pair's_order": {"agree": 10, "disagree": 0}, "mean_difference": 0.136, "mean_absolute_difference_as_percent_of_the_mean_size": 3.6, "mean_absolute_difference_in_changes_between_members_as_percent_of_their_mean_size": 21.3}}}, {"quantity": "energy per atom over the bulk metal, in eV", "methods_and_checks": ["Slab DFT in our DFT code, on the lowest flat and heaped clusters that a search with learned potentials and DFT found. Each semilocal method relaxed those, and any hybrid's or VASP's values are single points. A positive binding is a gain. One that breaks or much stretches a bond of the slab counts as reacted, and is used only where no other was found, or where most clusters react. A cluster is heaped if an atom sits on top of others, or stands over 1.2 Å above one and clearly further from the slab, so an upright one counts. Any other is called flat, and can be tilted, puckered or even three-dimensional. Either may be a saddle. This method missed our own marks against measurements. In r²SCAN+rVV10, dimers' binding on metals had a median error of 47% (0.09 eV; always guessing the measured median gives 34%), too strong in 6 of 14, with the right sign in 10 of 11 changes over 0.1 eV. Lone atoms' binding, nearly all on metals, had a median error of 26% (0.53 eV; always guessing the measured median gives 15%), too strong in 21 of 26, with the right sign in 48 of 62 changes over 0.1 eV. Whether the flat cluster of six is the lower gave the observed wetting in 50 of 59 pairs, and wrongly said 'wets' in 9 and 'does not wet' in 0, while guessing that metals alone are wetted gets 50. No nitride, silica or passivated face was among these. The search can miss a form's lowest cluster, and the slab, its mesh or a sheet's cell can be too small. A search of twice the effort from another seed, on 25 random pairs whose surface mostly stays intact, ended over 0.1 eV lower for 8 of 129 structures and as much higher for 1 (by at most 1.2 eV, or 11% of that one's binding against free atoms). It found 6 forms that the first hadn't, and missed 3. With a denser mesh (and a metal one layer thicker) or a wider sheet, the binding per atom of 12 clusters of four against free atoms moved by at most 0.09 eV (2%). Heaped less flat moved by at most 0.11 eV (10% of its mean size), but for one case whose new search missed the lowest heap, by 2.0 eV."], "members": [{"member": "2 atoms", "note": "A reacted structure lies 0.6 eV lower in r²SCAN+rVV10. Its own record lists doubts.", "r²SCAN+rVV10": 4.32, "PBEsol": 4.48, "rev-vdW-DF2": 4.28}, {"member": "3 atoms", "note": "Its flat form's atoms differ in height by 0.8 Å, so that form isn't a level layer. Its own record lists doubts.", "r²SCAN+rVV10": 3.58, "PBEsol": 3.67, "rev-vdW-DF2": 3.48}, {"member": "4 atoms", "note": "A reacted structure lies 0.4 eV lower in r²SCAN+rVV10. Its own record lists doubts.", "r²SCAN+rVV10": 3.17, "PBEsol": 3.23, "rev-vdW-DF2": 3.07}, {"member": "5 atoms", "note": "Its flat form's atoms differ in height by 0.9 Å, so that form isn't a level layer. Its own record lists doubts.", "r²SCAN+rVV10": 2.86, "PBEsol": 2.85, "rev-vdW-DF2": 2.73}, {"member": "6 atoms", "note": "Its flat form's atoms differ in height by 1.0 Å, so that form isn't a level layer. Its own record lists doubts.", "r²SCAN+rVV10": 2.77, "PBEsol": 2.77, "rev-vdW-DF2": 2.65}], "agreement": {"margin": 0.04, "all methods": {"on_each_member's_sign": {"agree": 5, "disagree": 0}, "on_each_pair's_order": {"agree": 10, "disagree": 0}}, "PBEsol against r²SCAN+rVV10": {"on_each_member's_sign": {"agree": 5, "disagree": 0}, "on_each_pair's_order": {"agree": 10, "disagree": 0}, "mean_difference": 0.06, "mean_absolute_difference_as_percent_of_the_mean_size": 1.9, "mean_absolute_difference_in_changes_between_members_as_percent_of_their_mean_size": 11.3}, "rev-vdW-DF2 against r²SCAN+rVV10": {"on_each_member's_sign": {"agree": 5, "disagree": 0}, "on_each_pair's_order": {"agree": 10, "disagree": 0}, "mean_difference": -0.098, "mean_absolute_difference_as_percent_of_the_mean_size": 2.9, "mean_absolute_difference_in_changes_between_members_as_percent_of_their_mean_size": 5.2}}}]}